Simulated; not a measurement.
{"material": "R-3m KLaTe₂(0001) on Cmcm La₃TaO₇(110)", "family": "junctions of semiconductors and insulators", "design": {"substrate": "La3TaO7", "film": "KLaTe2", "fit": 1}, "method": "One abrupt interface between two stoichiometric slabs in vacuum, at 0 K, with the film strained to the substrate. Indices are on the axes of each space group's standard setting. Each crystal was relaxed beforehand in r²SCAN+rVV10 in VASP. The learned potential PET-MAD ranked its faces and endings, and with D3 chose the arrangement, and but for magnetic metals and some other magnets set the film's thinning and inner displacements and each slab's far face, which DFT holds as they are. r²SCAN+rVV10 in our DFT code (PAW, 480 eV, dipole correction) relaxed up to 6 Å on each side of the interface, and the same atoms of each slab alone, for up to three pairs of endings. The values are those of the pair with the highest work of separation less the cost of its two cuts, which is the potential's less what the bare slabs gain in DFT. Band edges are those of the unstrained bulk crystals in HSE06, plus any spin–orbit shift from r²SCAN in VASP, lined up by the atoms' potentials in each slab's middle, and followed to the interface along any field there.", "check_against_measurements": {"summary": "The valence offsets were compared with published measurements on 103 pairs, whatever face was measured, and the conduction offsets on 40, many of them derived from measured gaps. They were 0.91 and 0.93 eV off (root mean square). Half of the valence offsets were within 0.38 eV, but 19 missed by over 1 eV, and the worst by 3.9 eV. Sorted afterwards, those with a face that is said to be made neutral by a partly filled plane, or with a warning of a field, did no better than predicting no change, and those with a gap of over 6 eV were about 1.2 eV off. The work and the dipole are unchecked. About a fifth of the library was added after this comparison: most of its magnets, ordered alloys and semimetals, every crystal of over 24 atoms, and those with Pr, Nd or a noble gas.", "properties": {"valence offset": {"bar": "missed, with a mean error in a change of 0.92 eV, against a bar of 0.35 and 1.76 for predicting no change", "least_change_taken_as_resolved": "0.95 eV"}, "conduction offset": {"bar": "missed, with a mean error in a change of 0.70 eV, against a bar of 0.35 and 1.42 for predicting no change", "least_change_taken_as_resolved": "0.95 eV"}}}, "known_limit": "Our DFT code often warns that a k-mesh, which is shifted off Γ, lacks the crystal's symmetry. For 107 bulk crystals with that warning, the HSE06 gaps were within 0.1 eV of VASP's. Its effect on the slabs is untested.", "warnings": ["Nothing tests how far the two crystals would react in time, or whether this interface could be grown. Other faces, endings or oxygen contents can give very different values."], "caution": "Some of these results are doubtful; see the notes after them.", "substrate": {"formula": "La3TaO7", "space_group": "Cmcm", "lattice_lengths_A": [11.17, 7.529, 7.749], "face": "(110)", "cells_in_the_ending": 1, "outer_planes_before_relaxing": "La, LaO at 0.6 Å, O₃ at 1.1 Å, LaO₃ at 2.8 Å (the cut goes through a plane of La₂, and leaves it partly filled, with La)", "on_the_relaxed_bare_face": "each element's outermost atom lies at a depth of 0.0 Å for La, 0.3 Å for O and 2.8 Å for Ta", "hse06_gap_eV": 4.93, "r2scan_rvv10_gap_without_spin_orbit_coupling_eV": 3.94, "spin_orbit_coupling_included": true, "bare_ionisation_energy_eV": 4.7, "bare_electron_affinity_eV": -0.22}, "film": {"formula": "KLaTe2", "space_group": "R-3m", "lattice_lengths_A": [4.692, 4.692, 24.261], "face": "(0001)", "cells_in_the_ending": 2, "outer_planes_before_relaxing": "K, Te₂ at 2.3 Å", "on_the_relaxed_bare_face": "each element's outermost atom lies at a depth of 0.0 Å for K, 1.9 Å for Te and 3.8 Å for La", "note": "The lattice lengths are the unstrained crystal's, and the bare levels the strained film's.", "hse06_gap_eV": 1.96, "r2scan_rvv10_gap_without_spin_orbit_coupling_eV": 1.93, "spin_orbit_coupling_included": true, "bare_ionisation_energy_eV": 2.18, "bare_electron_affinity_eV": 0.22}, "fit": "6 cells of KLaTe₂(0001) on 2 of La₃TaO₇(110), with [1-100] along [001], in 104.4 Å² and 204 atoms; the film is strained by −4.3% and −4.6% in the plane and +3.9% along its normal", "values": {"valence_offset_eV": 1.57, "conduction_offset_eV": -1.4, "work_of_separation_J_per_m2": 1.23, "shortest_distance_across_A": 2.52, "interface_dipole_eV": -0.96, "alignment": "straddling (type I), with the lower conduction edge in KLaTe₂ and the higher valence edge in KLaTe₂"}, "standard_errors": {}, "definitions": {"valence_offset_eV": "The film's valence edge less the substrate's.", "conduction_offset_eV": "The film's conduction edge less the substrate's.", "work_of_separation_J_per_m2": "The energy to part the interface into two relaxed slabs, with the film still strained.", "shortest_distance_across_A": "The shortest distance between an atom of the substrate and one of the film.", "interface_dipole_eV": "How far joining raises the film's levels against the substrate's, from where a common vacuum level puts them."}, "search": ["the learned potential PET-MAD, with D3's dispersion, relaxed 48 placings of 3 pairs of endings, and has a work of separation of 1.28 J/m² for this one", "La₃TaO₇ ends, before relaxing and in one cell of its face, in La, LaO at 0.6 Å, O₃ at 1.1 Å, LaO₃ at 2.8 Å (the cut goes through a plane of La₂, and leaves it partly filled, with La)", "KLaTe₂(0001) is made neutral by a partly filled outer plane, and ends, before relaxing and in 2 cells of its face, in K, Te₂ at 2.3 Å"], "other_endings": ["in the same DFT with La₃TaO₇ ending in O, La at 0.7 Å, La at 1.1 Å, O₃ at 1.8 Å (the cut goes through a plane of La₂, and leaves it partly filled, with La), which ranks 0.37 J/m² behind: valence offset +1.65 eV, conduction offset −1.32 eV, dipole −1.84 eV and work of separation 0.76 J/m², with a bare ionisation energy of 5.67 eV for La₃TaO₇ and K–O nearest across (its joined cell's furthest atom, of K, moved 1.75 Å; less sure, for a rearranged joined cell)", "in the same DFT with La₃TaO₇ ending in O, La at 0.5 Å, La at 1.0 Å, O at 1.6 Å (the cut goes through a plane of O₃, and leaves it partly filled, with O), which ranks 0.49 J/m² behind: valence offset +1.51 eV, conduction offset −1.46 eV, dipole −1.63 eV and work of separation 0.78 J/m², with a bare ionisation energy of 5.32 eV for La₃TaO₇ and K–O nearest across (its joined cell's furthest atom, of K, moved 1.74 Å; less sure, for a rearranged joined cell)"], "bonding": "shortest distance across 2.52 Å (K–O, the film's atom first); contacts within 1.17 times their covalent radii and 0.7 Å of both atoms' shortest: K–O 10.5 per nm² at 2.52–3.03 Å, Te–La 6.7 per nm² at 3.38–3.67 Å", "structure": {"cell_A": [[0.0, 7.749, 0.0], [-13.471, 0.0, 0.0], [0.0, 0.0, 57.6]], "symbols": "La La O O O O O O O La Ta Ta La O O O O O O O La La La La O O O O O O O La Ta Ta La O O O O O O O La La La La O O O O O O O La Ta Ta La O O O O O O O La La La La O O O O O O O La Ta Ta La O O O O O O O La La La La O O O O O O O La Ta Ta La O O O O O O O La La La La O O O O O O O La Ta Ta La O O O O O O O La La K Te Te La La Te Te K K Te Te La La Te Te K K Te Te La La Te Te K K Te Te La La Te Te K K Te Te La La Te Te K K Te Te La La Te Te K K Te Te La La Te Te K K Te Te La La Te Te K K Te Te La La Te Te K", "substrate_atoms": 132, "positions_from_the_learned_potential_A": [[-5.81, 7.46, 7.11], [-2.54, 2.22, 7.64], [-0.37, 5.9, 7.4], [-0.39, 1.55, 7.6], [-3.84, 4.07, 7.98], [-3.55, 0.12, 7.91], [-4.23, 1.98, 9.65], [-5.83, 4.2, 10.11], [-5.71, 7.4, 9.53], [-0.91, 5.72, 9.58], [-3.78, 0.05, 9.91], [-3.95, 3.96, 9.87], [-6.75, 1.91, 9.99], [-1.92, 3.41, 9.7], [-1.88, 0.31, 10.18], [-3.46, 5.85, 10.2], [-3.84, 3.67, 11.88], [-4.13, 0.25, 11.83], [-0.63, 5.85, 11.98], [-0.37, 1.94, 12.33], [-5.04, 5.81, 12.52], [-1.68, 0.0, 12.98], [-1.68, 3.87, 12.98], [-5.05, 1.94, 13.43], [-2.99, 5.81, 13.63], [-2.78, 1.94, 13.95], [-5.94, 4.14, 14.16], [-5.94, 7.48, 14.16], [-6.59, 1.94, 15.69], [-1.51, 4.14, 15.72], [-1.51, 7.48, 15.72], [-3.37, 5.81, 15.93], [-6.31, 0.0, 16.1], [-6.31, 3.87, 16.1], [-2.52, 1.94, 16.26], [-4.38, 3.61, 16.48], [-4.38, 0.27, 16.48], [-6.04, 5.81, 16.5], [-6.68, 3.61, 18.03], [-6.68, 0.27, 18.03], [-3.11, 5.81, 18.25], [-2.9, 1.94, 18.57], [-0.84, 5.81, 18.76], [-4.21, 0.0, 19.22], [-4.21, 3.87, 19.22], [-0.85, 1.94, 19.68], [-5.53, 5.77, 19.92], [-5.26, 2.01, 20.21], [-1.88, 4.1, 20.4], [-1.89, 7.52, 20.3], [-2.42, 1.96, 22.03], [-3.93, 4.29, 22.42], [-4.05, 7.45, 21.96], [-5.9, 5.86, 22.2], [-2.06, 7.71, 22.29], [-2.0, 3.84, 22.33], [-5.03, 1.93, 22.57], [-0.09, 3.62, 22.6], [-0.18, 0.35, 22.42], [-1.65, 5.81, 22.61], [-2.12, 3.77, 24.4], [-2.51, 0.01, 24.19], [-5.67, 5.61, 24.63], [-5.48, 2.24, 24.77], [-3.42, 5.68, 24.65], [-6.9, 3.77, 25.24], [-12.54, 7.46, 7.11], [-9.27, 2.22, 7.64], [-7.1, 5.9, 7.4], [-7.12, 1.55, 7.6], [-10.58, 4.07, 7.98], [-10.29, 0.12, 7.91], [-10.97, 1.98, 9.65], [-12.56, 4.2, 10.11], [-12.45, 7.4, 9.53], [-7.65, 5.72, 9.58], [-10.51, 0.05, 9.91], [-10.69, 3.96, 9.87], [-0.01, 1.91, 9.99], [-8.65, 3.41, 9.7], [-8.61, 0.31, 10.18], [-10.19, 5.85, 10.2], [-10.58, 3.67, 11.88], [-10.86, 0.25, 11.83], [-7.37, 5.85, 11.98], [-7.11, 1.94, 12.33], [-11.78, 5.81, 12.52], [-8.42, 0.0, 12.98], [-8.42, 3.87, 12.98], [-11.79, 1.94, 13.43], [-9.73, 5.81, 13.63], [-9.51, 1.94, 13.95], [-12.67, 4.14, 14.16], [-12.67, 7.48, 14.16], [-13.32, 1.94, 15.69], [-8.25, 4.14, 15.72], [-8.25, 7.48, 15.72], [-10.1, 5.81, 15.93], [-13.05, 0.0, 16.1], [-13.05, 3.87, 16.1], [-9.26, 1.94, 16.26], [-11.11, 3.61, 16.48], [-11.11, 0.27, 16.48], [-12.77, 5.81, 16.5], [-13.42, 3.61, 18.03], [-13.42, 0.27, 18.03], [-9.85, 5.81, 18.25], [-9.63, 1.94, 18.57], [-7.57, 5.81, 18.76], [-10.94, 0.0, 19.22], [-10.94, 3.87, 19.22], [-7.58, 1.94, 19.68], [-12.31, 5.79, 19.9], [-12.04, 1.97, 20.19], [-8.53, 4.08, 20.32], [-8.58, 7.58, 20.26], [-9.14, 1.98, 22.08], [-10.76, 4.16, 21.91], [-10.78, 7.51, 21.81], [-12.5, 5.87, 22.21], [-8.84, 7.74, 22.27], [-8.85, 3.94, 22.28], [-11.72, 1.92, 22.59], [-6.92, 3.6, 22.67], [-6.92, 0.36, 22.48], [-8.36, 5.85, 22.34], [-9.1, 4.12, 24.27], [-9.29, 7.67, 24.16], [-12.11, 5.64, 24.54], [-12.32, 2.13, 24.79], [-10.07, 5.93, 25.33], [-13.39, 3.82, 25.32], [-3.16, 0.83, 50.49], [-3.16, 3.43, 48.51], [-0.91, 7.22, 48.52], [-3.16, 5.96, 46.63], [-0.91, 2.11, 46.65], [-3.16, 0.81, 44.78], [-0.91, 4.69, 44.78], [-0.91, 7.27, 42.45], [-3.16, 3.39, 42.45], [-0.91, 2.1, 40.12], [-3.16, 5.97, 40.12], [-0.91, 4.68, 38.25], [-3.16, 0.81, 38.25], [-0.91, 7.27, 36.38], [-3.16, 3.39, 36.38], [-3.16, 5.98, 34.05], [-0.91, 2.1, 34.05], [-3.16, 0.81, 31.72], [-0.91, 4.68, 31.72], [-3.17, 3.42, 29.9], [-0.9, 7.26, 29.89], [-3.11, 6.01, 27.89], [-0.87, 2.13, 28.09], [-3.22, 1.78, 25.84], [-7.65, 0.83, 50.49], [-7.65, 3.43, 48.51], [-5.4, 7.22, 48.52], [-7.65, 5.96, 46.63], [-5.4, 2.11, 46.65], [-7.65, 0.81, 44.78], [-5.4, 4.69, 44.78], [-5.4, 7.27, 42.45], [-7.65, 3.39, 42.45], [-5.4, 2.1, 40.12], [-7.65, 5.97, 40.12], [-5.4, 4.68, 38.25], [-7.65, 0.81, 38.25], [-5.4, 7.27, 36.38], [-7.65, 3.39, 36.38], [-7.65, 5.98, 34.05], [-5.4, 2.1, 34.05], [-7.65, 0.81, 31.72], [-5.4, 4.68, 31.72], [-7.71, 3.38, 29.9], [-5.42, 7.26, 29.84], [-7.71, 5.91, 27.91], [-5.48, 2.15, 28.11], [-6.9, 0.17, 25.41], [-12.14, 0.83, 50.49], [-12.14, 3.43, 48.51], [-9.89, 7.22, 48.52], [-12.14, 5.96, 46.63], [-9.9, 2.11, 46.65], [-12.14, 0.81, 44.78], [-9.89, 4.69, 44.78], [-9.89, 7.27, 42.45], [-12.14, 3.39, 42.45], [-9.89, 2.1, 40.12], [-12.14, 5.97, 40.12], [-9.89, 4.68, 38.25], [-12.14, 0.81, 38.25], [-9.89, 7.27, 36.38], [-12.14, 3.39, 36.38], [-12.14, 5.98, 34.05], [-9.89, 2.1, 34.05], [-12.14, 0.81, 31.72], [-9.89, 4.68, 31.72], [-12.05, 3.36, 29.86], [-9.89, 7.32, 29.84], [-12.14, 5.94, 27.98], [-9.82, 2.1, 27.88], [-0.1, 0.02, 25.45]], "relaxed_positions_A": [[-5.81, 7.46, 7.11], [-2.54, 2.22, 7.64], [-0.37, 5.9, 7.4], [-0.39, 1.55, 7.6], [-3.84, 4.07, 7.98], [-3.55, 0.12, 7.91], [-4.23, 1.98, 9.65], [-5.83, 4.2, 10.11], [-5.71, 7.4, 9.53], [-0.91, 5.72, 9.58], [-3.78, 0.05, 9.91], [-3.95, 3.96, 9.87], [-6.75, 1.91, 9.99], [-1.92, 3.41, 9.7], [-1.88, 0.31, 10.18], [-3.46, 5.85, 10.2], [-3.84, 3.67, 11.88], [-4.13, 0.25, 11.83], [-0.63, 5.85, 11.98], [-0.37, 1.94, 12.33], [-5.04, 5.81, 12.52], [-1.68, 0.0, 12.98], [-1.68, 3.87, 12.98], [-5.05, 1.94, 13.43], [-2.99, 5.81, 13.63], [-2.78, 1.94, 13.95], [-5.94, 4.14, 14.16], [-5.94, 7.48, 14.16], [-6.59, 1.94, 15.69], [-1.51, 4.14, 15.72], [-1.51, 7.48, 15.72], [-3.37, 5.81, 15.93], [-6.31, 0.0, 16.1], [-6.31, 3.87, 16.1], [-2.52, 1.94, 16.26], [-4.38, 3.61, 16.48], [-4.38, 0.27, 16.48], [-6.04, 5.81, 16.5], [-6.68, 3.61, 18.03], [-6.68, 0.27, 18.03], [-3.11, 5.81, 18.25], [-2.9, 1.94, 18.57], [-0.84, 5.81, 18.76], [-4.21, 0.0, 19.22], [-4.21, 3.87, 19.22], [-0.85, 1.94, 19.68], [-5.52, 5.78, 19.92], [-5.26, 1.99, 20.23], [-1.87, 4.1, 20.41], [-1.92, 7.52, 20.33], [-2.43, 1.96, 22.06], [-3.95, 4.28, 22.43], [-4.05, 7.41, 22.1], [-5.93, 5.86, 22.2], [-2.05, 7.74, 22.31], [-2.01, 3.86, 22.34], [-5.04, 1.92, 22.58], [-0.1, 3.62, 22.64], [-0.16, 0.35, 22.44], [-1.65, 5.82, 22.62], [-2.14, 3.81, 24.41], [-2.44, 0.02, 24.24], [-5.69, 5.64, 24.64], [-5.49, 2.21, 24.8], [-3.43, 5.73, 24.6], [-6.88, 3.77, 25.23], [-12.54, 7.46, 7.11], [-9.27, 2.22, 7.64], [-7.1, 5.9, 7.4], [-7.12, 1.55, 7.6], [-10.58, 4.07, 7.98], [-10.29, 0.12, 7.91], [-10.97, 1.98, 9.65], [-12.56, 4.2, 10.11], [-12.45, 7.4, 9.53], [-7.65, 5.72, 9.58], [-10.51, 0.05, 9.91], [-10.69, 3.96, 9.87], [-0.01, 1.91, 9.99], [-8.65, 3.41, 9.7], [-8.61, 0.31, 10.18], [-10.19, 5.85, 10.2], [-10.58, 3.67, 11.88], [-10.86, 0.25, 11.83], [-7.37, 5.85, 11.98], [-7.11, 1.94, 12.33], [-11.78, 5.81, 12.52], [-8.42, 0.0, 12.98], [-8.42, 3.87, 12.98], [-11.79, 1.94, 13.43], [-9.73, 5.81, 13.63], [-9.51, 1.94, 13.95], [-12.67, 4.14, 14.16], [-12.67, 7.48, 14.16], [-13.32, 1.94, 15.69], [-8.25, 4.14, 15.72], [-8.25, 7.48, 15.72], [-10.1, 5.81, 15.93], [-13.05, 0.0, 16.1], [-13.05, 3.87, 16.1], [-9.26, 1.94, 16.26], [-11.11, 3.61, 16.48], [-11.11, 0.27, 16.48], [-12.77, 5.81, 16.5], [-13.42, 3.61, 18.03], [-13.42, 0.27, 18.03], [-9.85, 5.81, 18.25], [-9.63, 1.94, 18.57], [-7.57, 5.81, 18.76], [-10.94, 0.0, 19.22], [-10.94, 3.87, 19.22], [-7.58, 1.94, 19.68], [-12.3, 5.79, 19.9], [-12.04, 1.98, 20.21], [-8.51, 4.1, 20.36], [-8.58, 7.55, 20.29], [-9.15, 1.98, 22.07], [-10.76, 4.16, 21.94], [-10.78, 7.52, 21.83], [-12.52, 5.87, 22.21], [-8.85, 7.75, 22.28], [-8.86, 3.93, 22.29], [-11.72, 1.93, 22.59], [-6.92, 3.6, 22.69], [-6.93, 0.37, 22.48], [-8.41, 5.85, 22.45], [-9.09, 4.05, 24.3], [-9.31, 7.73, 24.18], [-12.11, 5.66, 24.56], [-12.32, 2.14, 24.82], [-10.04, 5.93, 25.26], [-13.4, 3.83, 25.31], [-3.18, 0.8, 50.59], [-3.18, 3.41, 48.6], [-0.93, 7.2, 48.62], [-3.18, 5.93, 46.73], [-0.93, 2.09, 46.74], [-3.18, 0.79, 44.87], [-0.93, 4.66, 44.87], [-0.93, 7.24, 42.55], [-3.18, 3.37, 42.55], [-0.93, 2.08, 40.22], [-3.18, 5.95, 40.22], [-0.93, 4.66, 38.34], [-3.18, 0.79, 38.34], [-0.93, 7.24, 36.47], [-3.18, 3.37, 36.47], [-3.18, 5.95, 34.14], [-0.93, 2.08, 34.14], [-3.18, 0.78, 31.82], [-0.93, 4.66, 31.82], [-3.19, 3.39, 29.96], [-0.93, 7.23, 29.95], [-3.14, 5.97, 27.96], [-0.89, 2.1, 28.15], [-3.22, 1.82, 25.83], [-7.67, 0.8, 50.59], [-7.67, 3.41, 48.6], [-5.42, 7.2, 48.62], [-7.67, 5.93, 46.73], [-5.42, 2.09, 46.74], [-7.67, 0.79, 44.87], [-5.42, 4.66, 44.87], [-5.42, 7.24, 42.55], [-7.67, 3.37, 42.55], [-5.42, 2.08, 40.22], [-7.67, 5.95, 40.22], [-5.42, 4.66, 38.34], [-7.67, 0.79, 38.34], [-5.42, 7.24, 36.47], [-7.67, 3.37, 36.47], [-7.67, 5.95, 34.14], [-5.42, 2.08, 34.14], [-7.67, 0.78, 31.82], [-5.42, 4.66, 31.82], [-7.73, 3.35, 29.95], [-5.43, 7.23, 29.91], [-7.72, 5.9, 27.99], [-5.49, 2.11, 28.18], [-6.91, 0.17, 25.4], [-12.16, 0.8, 50.59], [-12.16, 3.41, 48.6], [-9.91, 7.2, 48.62], [-12.16, 5.93, 46.73], [-9.91, 2.09, 46.74], [-12.16, 0.79, 44.87], [-9.91, 4.66, 44.87], [-9.91, 7.24, 42.55], [-12.16, 3.37, 42.55], [-9.91, 2.08, 40.22], [-12.16, 5.95, 40.22], [-9.91, 4.66, 38.34], [-12.16, 0.79, 38.34], [-9.91, 7.24, 36.47], [-12.16, 3.37, 36.47], [-12.16, 5.95, 34.14], [-9.91, 2.08, 34.14], [-12.16, 0.78, 31.82], [-9.91, 4.66, 31.82], [-12.09, 3.35, 29.93], [-9.91, 7.29, 29.9], [-12.15, 5.92, 28.05], [-9.89, 2.07, 27.98], [-0.06, 0.02, 25.45]], "largest_force_eV_per_A": 0.05}, "notes_on_the_results": {"warnings": ["La₃TaO₇'s bare levels, and so the dipole, are those of its partly filled plane, and may be far from a real surface's. So may the line-up, where the crystals hardly bond.", "KLaTe₂'s bare levels, and so the dipole, are those of its partly filled plane, and may be far from a real surface's. So may the line-up, where the crystals hardly bond.", "The joined cell has rearranged, moving an atom of K in KLaTe₂ by 1.6 Å, and another search could end elsewhere."]}, "run_times": ["structure search with the learned potential PET-MAD and D3 (204 atoms): 794 s on 16 vCPUs (AMD EPYC).", "r²SCAN+rVV10 potentials and edges of a bulk crystal in our DFT code, 2 runs (4 to 22 atoms): 5 to 7 s each on 16 vCPUs (AMD EPYC).", "HSE06 band edges of a bulk crystal in our DFT code (22 atoms): 7 s on 60 vCPUs (AMD EPYC).", "HSE06 band edges of a bulk crystal in our DFT code (4 atoms): 9 s on 16 vCPUs (AMD EPYC).", "r²SCAN+rVV10 relaxation of a slab in our DFT code, 7 runs (72 to 204 atoms): 91 to 1,497 s each on 16 vCPUs (AMD EPYC, Intel Xeon).", "r²SCAN+rVV10 single point of a slab in our DFT code, 7 runs (72 to 204 atoms): 96 to 836 s each on 16 vCPUs (AMD EPYC, Intel Xeon)."]}